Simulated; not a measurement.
{"series": "Selective deposition: RuO₄ [ruthenium tetroxide] on a layer of IMe [1,3-dimethylimidazol-2-ylidene] on each surface", "what_changes": "the surface", "about": "These values are gathered from the members' own records, and the series may have further members that aren't given here. A pair of members is compared in the methods that have both. The methods disagree on it if two put it in opposite orders, each by more than any stated margin, and it's otherwise too close to tell if one is within that margin. Signs are counted likewise. A percentage is null where the mean size is within the margin. Agreement between methods doesn't show that they're right.", "quantities": [{"quantity": "the whole precursor's adsorption energy on the full layer, in eV", "methods_and_checks": ["Plane-wave PAW DFT on slabs in the DFT code. Learned potentials proposed the structures, r²SCAN+rVV10 converged them, and any other method is a single point on those. Energies have no zero-point terms. Each member has the fastest of its searched reactions, by transition-state theory at 250 °C and 10 Pa, so the sort can change along the series. A product can fall back until its by-product leaves, or until a further step uses it up, which is assumed to take a second. An H atom that splits off an arriving molecule on a metal is assumed not to return. The layer is one packing in a small periodic cell, on an ideal slab, and a missing molecule repeats in every cell. A real layer has a range of gaps, and boundaries and dirt, and can spread aside to make room. A co-reactant can also change it, as by hydrolysing a silane's remaining ligands. So these numbers don't say whether a real film grows. No barrier in a layer has been checked against a measurement. Forty cases on layers were searched again, from another seed and with twice the effort. In r²SCAN+rVV10, 76 bound states moved by 0.06 eV on average (5% of the binding), and three were lower by 0.2 to 0.9 eV. 126 reactions' tops moved by 0.15 eV (13% of their mean distance from the gas's level): 12 were lower by 0.2 to 1.3 eV, and 14 higher by 0.2 to 1.0. So the fastest rate at 250 °C moved over a hundredfold on 17 of 75 faces. Both searches share their potentials and their rules for sites, and can miss the same path. These are calculated steps on ideal slabs, and no forecast of whether or where a film grows, even where the methods agree. A rule that we built on such steps called 22 of 50 published cases of selective deposition rightly (44%), where always saying “no selectivity” gets 25."], "members": [{"member": "amorphous SiO₂ with 4.1 OH per nm²", "r²SCAN+rVV10": -0.69, "rev-vdW-DF2": -0.52, "optB88-vdW": -0.66, "HSE06-D3(BJ)": -0.62}, {"member": "bare Cu(111)", "r²SCAN+rVV10": -3.42, "rev-vdW-DF2": -2.38, "optB88-vdW": -2.62}, {"member": "bare Ru(0001)", "note": "It's held by a transfer of charge, with no bond, and so this depends on its coverage.", "r²SCAN+rVV10": -2.19, "rev-vdW-DF2": -1.89, "optB88-vdW": -2.1}, {"member": "bare TiN(100)", "note": "No sound bound state of the whole precursor was found."}, {"member": "methylated amorphous SiO₂ (a model of SiOCH), with 2.8 Si–CH₃ and 1.4 OH per nm²", "r²SCAN+rVV10": -0.49, "rev-vdW-DF2": -0.35, "optB88-vdW": -0.53, "HSE06-D3(BJ)": -0.48}], "agreement": {"margin": 0.1, "all methods": {"on_each_member's_sign": {"agree": 4, "disagree": 0}, "on_each_pair's_order": {"agree": 6, "disagree": 0}}, "rev-vdW-DF2 against r²SCAN+rVV10": {"on_each_member's_sign": {"agree": 4, "disagree": 0}, "on_each_pair's_order": {"agree": 6, "disagree": 0}, "mean_difference": 0.412, "mean_absolute_difference_as_percent_of_the_mean_size": 24.3, "mean_absolute_difference_in_changes_between_members_as_percent_of_their_mean_size": 27.5}, "optB88-vdW against r²SCAN+rVV10": {"on_each_member's_sign": {"agree": 4, "disagree": 0}, "on_each_pair's_order": {"agree": 6, "disagree": 0}, "mean_difference": 0.22, "mean_absolute_difference_as_percent_of_the_mean_size": 14.1, "mean_absolute_difference_in_changes_between_members_as_percent_of_their_mean_size": 25.1}, "HSE06-D3(BJ) against r²SCAN+rVV10": {"on_each_member's_sign": {"agree": 2, "disagree": 0}, "on_each_pair's_order": {"agree": 1, "disagree": 0}, "mean_difference": 0.04, "mean_absolute_difference_as_percent_of_the_mean_size": 6.8, "mean_absolute_difference_in_changes_between_members_as_percent_of_their_mean_size": 30.0}}}, {"quantity": "the energy of the fastest reaction's top on the full layer, from the reactants, in eV", "methods_and_checks": ["Plane-wave PAW DFT on slabs in the DFT code. Learned potentials proposed the structures, r²SCAN+rVV10 converged them, and any other method is a single point on those. Energies have no zero-point terms. Each member has the fastest of its searched reactions, by transition-state theory at 250 °C and 10 Pa, so the sort can change along the series. A product can fall back until its by-product leaves, or until a further step uses it up, which is assumed to take a second. An H atom that splits off an arriving molecule on a metal is assumed not to return. The layer is one packing in a small periodic cell, on an ideal slab, and a missing molecule repeats in every cell. A real layer has a range of gaps, and boundaries and dirt, and can spread aside to make room. A co-reactant can also change it, as by hydrolysing a silane's remaining ligands. So these numbers don't say whether a real film grows. No barrier in a layer has been checked against a measurement. Forty cases on layers were searched again, from another seed and with twice the effort. In r²SCAN+rVV10, 76 bound states moved by 0.06 eV on average (5% of the binding), and three were lower by 0.2 to 0.9 eV. 126 reactions' tops moved by 0.15 eV (13% of their mean distance from the gas's level): 12 were lower by 0.2 to 1.3 eV, and 14 higher by 0.2 to 1.0. So the fastest rate at 250 °C moved over a hundredfold on 17 of 75 faces. Both searches share their potentials and their rules for sites, and can miss the same path. These are calculated steps on ideal slabs, and no forecast of whether or where a film grows, even where the methods agree. A rule that we built on such steps called 22 of 50 published cases of selective deposition rightly (44%), where always saying “no selectivity” gets 25."], "members": [{"member": "amorphous SiO₂ with 4.1 OH per nm²", "note": "[C₅H₈N₂]H* + RuO₄ → [C₅H₈N₂]ORuO₂(OH)*, where the inhibitor's group is in square brackets.", "r²SCAN+rVV10": 0.43, "rev-vdW-DF2": 0.56, "optB88-vdW": 0.41, "HSE06-D3(BJ)": 0.42}, {"member": "bare Cu(111)", "note": "RuO₄ → RuO₃* + O*. Somewhere on its path inhibitors have moved across the face, with no barrier calculated for that.", "r²SCAN+rVV10": -2.55, "rev-vdW-DF2": -1.52, "optB88-vdW": -1.7}, {"member": "bare Ru(0001)", "note": "RuO₄ → RuO₃* + O*. Its top is a constrained structure, and no saddle. Somewhere on its path inhibitors have moved across the face, with no barrier calculated for that.", "r²SCAN+rVV10": -2.52, "rev-vdW-DF2": -1.82, "optB88-vdW": -1.92}, {"member": "bare TiN(100)", "note": "RuO₄ → RuO₃* + O*. Its top is a constrained structure, and no saddle. Somewhere on its path other bonds changed too, or an inhibitor was pushed up.", "r²SCAN+rVV10": -5.73, "rev-vdW-DF2": -4.47, "optB88-vdW": -4.97}, {"member": "methylated amorphous SiO₂ (a model of SiOCH), with 2.8 Si–CH₃ and 1.4 OH per nm²", "note": "[C₅H₉N₂]* + RuO₄ → [C₅H₉N₂]O₂RuO₂*, where the inhibitor's group is in square brackets. Its product has a RuC₅H₉N₂O₄ with no bond to the face or the layer. Whether that would stay wasn't calculated.", "r²SCAN+rVV10": 0.22, "rev-vdW-DF2": 0.27, "optB88-vdW": 0.16, "HSE06-D3(BJ)": 0.16}], "agreement": {"margin": 0.1, "all methods": {"on_each_member's_sign": {"agree": 5, "disagree": 0}, "on_each_pair's_order": {"agree": 9, "disagree": 0, "too_close_to_tell": 1}}, "rev-vdW-DF2 against r²SCAN+rVV10": {"on_each_member's_sign": {"agree": 5, "disagree": 0}, "on_each_pair's_order": {"agree": 9, "disagree": 0, "too_close_to_tell": 1}, "mean_difference": 0.634, "mean_absolute_difference_as_percent_of_the_mean_size": 27.7, "mean_absolute_difference_in_changes_between_members_as_percent_of_their_mean_size": 22.0}, "optB88-vdW against r²SCAN+rVV10": {"on_each_member's_sign": {"agree": 5, "disagree": 0}, "on_each_pair's_order": {"agree": 9, "disagree": 0, "too_close_to_tell": 1}, "mean_difference": 0.426, "mean_absolute_difference_as_percent_of_the_mean_size": 20.0, "mean_absolute_difference_in_changes_between_members_as_percent_of_their_mean_size": 17.2}, "HSE06-D3(BJ) against r²SCAN+rVV10": {"on_each_member's_sign": {"agree": 2, "disagree": 0}, "on_each_pair's_order": {"agree": 1, "disagree": 0}, "mean_difference": -0.035, "mean_absolute_difference_as_percent_of_the_mean_size": 10.8, "mean_absolute_difference_in_changes_between_members_as_percent_of_their_mean_size": 23.8}}}, {"quantity": "the whole precursor's adsorption energy on the layer with one molecule missing, in eV", "methods_and_checks": ["Plane-wave PAW DFT on slabs in the DFT code. Learned potentials proposed the structures, r²SCAN+rVV10 converged them, and any other method is a single point on those. Energies have no zero-point terms. Each member has the fastest of its searched reactions, by transition-state theory at 250 °C and 10 Pa, so the sort can change along the series. A product can fall back until its by-product leaves, or until a further step uses it up, which is assumed to take a second. An H atom that splits off an arriving molecule on a metal is assumed not to return. The layer is one packing in a small periodic cell, on an ideal slab, and a missing molecule repeats in every cell. A real layer has a range of gaps, and boundaries and dirt, and can spread aside to make room. A co-reactant can also change it, as by hydrolysing a silane's remaining ligands. So these numbers don't say whether a real film grows. No barrier in a layer has been checked against a measurement. Forty cases on layers were searched again, from another seed and with twice the effort. In r²SCAN+rVV10, 76 bound states moved by 0.06 eV on average (5% of the binding), and three were lower by 0.2 to 0.9 eV. 126 reactions' tops moved by 0.15 eV (13% of their mean distance from the gas's level): 12 were lower by 0.2 to 1.3 eV, and 14 higher by 0.2 to 1.0. So the fastest rate at 250 °C moved over a hundredfold on 17 of 75 faces. Both searches share their potentials and their rules for sites, and can miss the same path. These are calculated steps on ideal slabs, and no forecast of whether or where a film grows, even where the methods agree. A rule that we built on such steps called 22 of 50 published cases of selective deposition rightly (44%), where always saying “no selectivity” gets 25."], "members": [{"member": "bare Cu(111)", "r²SCAN+rVV10": -4.15, "rev-vdW-DF2": -2.98, "optB88-vdW": -3.14}, {"member": "bare Ru(0001)", "r²SCAN+rVV10": -4.93, "rev-vdW-DF2": -4.18, "optB88-vdW": -4.33}, {"member": "bare TiN(100)", "r²SCAN+rVV10": -7.4, "rev-vdW-DF2": -6.17, "optB88-vdW": -6.66}], "agreement": {"margin": 0.1, "all methods": {"on_each_member's_sign": {"agree": 3, "disagree": 0}, "on_each_pair's_order": {"agree": 3, "disagree": 0}}, "rev-vdW-DF2 against r²SCAN+rVV10": {"on_each_member's_sign": {"agree": 3, "disagree": 0}, "on_each_pair's_order": {"agree": 3, "disagree": 0}, "mean_difference": 1.05, "mean_absolute_difference_as_percent_of_the_mean_size": 19.1, "mean_absolute_difference_in_changes_between_members_as_percent_of_their_mean_size": 14.8}, "optB88-vdW against r²SCAN+rVV10": {"on_each_member's_sign": {"agree": 3, "disagree": 0}, "on_each_pair's_order": {"agree": 3, "disagree": 0}, "mean_difference": 0.783, "mean_absolute_difference_as_percent_of_the_mean_size": 14.3, "mean_absolute_difference_in_changes_between_members_as_percent_of_their_mean_size": 12.6}}}]}